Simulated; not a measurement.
{"formula": "Ba2SrCu3F14", "space_group": "C2/c", "property": "band gap", "method": {"name": "HSE06, without phonons or spin–orbit coupling", "program": "dft", "known_error": "In our tests on 44 magnetic insulators of 3d metals, HSE06 missed the measured gap, mostly an edge of absorption, by 0.7 eV on average, and was usually too wide."}, "notes": ["Whether the gap is direct is judged in the zone of the magnetic cell, which is twice as large as the crystal's primitive cell and folds its bands.", "HSE06 can hold up moments and open a false gap in a compound of more than divalent copper that is really a metal.", "The remaining notes are on the crystal's structure and ground state.", "r²SCAN can choose the wrong magnetic order, or give one to a crystal that really has none."], "caution": "The crystal's structure or ground state is in some doubt; see the notes after the results.", "values": {"band_gap_eV": 1.96, "gap_type": "indirect, but nearly direct", "least_direct_gap_eV": 1.97}, "structure": {"cell": {"a": 13.675, "b": 5.336, "c": 14.894, "beta": 92.94}, "sites": [["Ba", "8f", 0.1956, 0.4558, 0.1152], ["Sr", "4e", 0, 0.9269, 0.25], ["Cu", "4a", 0, 0, 0], ["Cu", "8f", 0.1189, 0.4815, 0.3784], ["F", "8f", 0.0118, 0.469, 0.6612], ["F", "8f", 0.067, 0.0473, 0.1108], ["F", "8f", 0.0789, 0.2961, 0.4804], ["F", "8f", 0.1121, 0.2167, 0.9476], ["F", "8f", 0.1381, 0.1935, 0.3056], ["F", "8f", 0.164, 0.317, 0.7819], ["F", "8f", 0.2468, 0.4533, 0.4286]], "relaxed_in": "r²SCAN", "starting_structure": "a guess, made by putting other elements into another crystal's structure, and relaxing or resizing it with learned potentials"}, "ground_state": {"method": "r²SCAN", "program": "dft", "energy_above_hull_meV_per_atom": 0, "band_gap_eV": 0.49, "magnetic_order": "antiferromagnetic"}, "notes_on_the_results": {"notes": ["The remaining notes are on the crystal's structure and ground state.", "The crystal's relaxation moved far from the starting structure."]}, "run_times": {"this_property": ["HSE06 single point with band energies (80 atoms, 6 k-points, bands at 3 k-points, spin-polarised): 2.6 min on 32 vCPUs (AMD EPYC)."]}}